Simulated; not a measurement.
{"material": "WB", "structure_type": "space group Cmcm", "space_group": "Cmcm (63)", "method": "Plane-wave PAW DFT, on a perfect, fully ordered crystal. r²SCAN, PBEsol and RPBE each relaxed it at 0 K within its space group, and searched its primitive cell for a lower electronic or magnetic state. Each keeps its own lattice. The main method is r²SCAN, whose lattice and moments any further method takes, with no such search. Spin–orbit coupling is left out unless it's named. The values are thermal means at 295 K over the interpolated bands' Fermi surface, of both spins. ρλ is the resistivity times the mean free path if every state has the same path, and at equal specularity and reflection a lower one usually means that walls and grain boundaries cost less. Its mean is that of the mean conductivity. The ballistic conductance is per area of the named plane. Sheets are counted in the double-zone scheme where the space group sticks bands together. A separate HSE06 run did search for a lower state, and the doubts give its result. These values have no lab check of their own.", "conventional_cell_by_method": {"r²SCAN": {"a_A": 3.1614, "b_A": 8.4582, "c_A": 3.0951}, "PBEsol": {"a_A": 3.153, "b_A": 8.4454, "c_A": 3.0835}, "RPBE": {"a_A": 3.1928, "b_A": 8.5403, "c_A": 3.117}}, "primitive_cell_in_r²SCAN": {"vectors_A": [[1.5807, -4.2291, 0.0], [1.5807, 4.2291, 0.0], [0.0, 0.0, 3.0951]], "fractional_sites": [["W", 0.8554, 0.1446, 0.25], ["W", 0.1446, 0.8554, 0.75], ["B", 0.5613, 0.4387, 0.25], ["B", 0.4387, 0.5613, 0.75]]}, "by_method": {"r²SCAN": {"rho_lambda_1e-16_ohm_m2": {"along a": 8.94, "along b": 7.65, "along c": 5.69, "mean": 7.17}, "ballistic_conductance_1e15_S_m2": {"(001)": 1.23, "(100)": 0.924, "(010)": 0.982, "(110)": 0.944, "(101)": 1.06, "(011)": 1.19, "(111)": 1.05, "mean over all planes": 1.05}, "area_of_both_spins_per_A2": 42.6, "mean_speed_1e5_m_s": 8.12, "states_per_eV_and_atom": 0.38}, "PBEsol": {"rho_lambda_1e-16_ohm_m2": {"along a": 8.38, "along b": 7.38, "along c": 5.68, "mean": 6.96}, "ballistic_conductance_1e15_S_m2": {"(001)": 1.25, "(100)": 0.971, "(010)": 1.02, "(110)": 0.988, "(101)": 1.09, "(011)": 1.21, "(111)": 1.08, "mean over all planes": 1.08}, "area_of_both_spins_per_A2": 43.9, "mean_speed_1e5_m_s": 7.78, "states_per_eV_and_atom": 0.408}, "RPBE": {"rho_lambda_1e-16_ohm_m2": {"along a": 8.67, "along b": 7.6, "along c": 5.8, "mean": 7.15}, "ballistic_conductance_1e15_S_m2": {"(001)": 1.22, "(100)": 0.94, "(010)": 0.99, "(110)": 0.958, "(101)": 1.06, "(011)": 1.18, "(111)": 1.05, "mean over all planes": 1.05}, "area_of_both_spins_per_A2": 42.7, "mean_speed_1e5_m_s": 7.51, "states_per_eV_and_atom": 0.426}, "r²SCAN with spin–orbit coupling": {"rho_lambda_1e-16_ohm_m2": {"along a": 9.36, "along b": 7.86, "along c": 5.73, "mean": 7.34}, "ballistic_conductance_1e15_S_m2": {"(001)": 1.22, "(100)": 0.888, "(010)": 0.96, "(110)": 0.908, "(101)": 1.04, "(011)": 1.17, "(111)": 1.03, "mean over all planes": 1.02}, "area_of_both_spins_per_A2": 41.6, "mean_speed_1e5_m_s": 7.8, "states_per_eV_and_atom": 0.394}, "LAK": {"rho_lambda_1e-16_ohm_m2": {"along a": 9.13, "along b": 7.65, "along c": 5.72, "mean": 7.23}, "ballistic_conductance_1e15_S_m2": {"(001)": 1.22, "(100)": 0.913, "(010)": 0.976, "(110)": 0.933, "(101)": 1.04, "(011)": 1.19, "(111)": 1.04, "mean over all planes": 1.04}, "area_of_both_spins_per_A2": 42.3, "mean_speed_1e5_m_s": 8.33, "states_per_eV_and_atom": 0.366}, "TASK": {"rho_lambda_1e-16_ohm_m2": {"along a": 9.22, "along b": 7.77, "along c": 5.67, "mean": 7.26}, "ballistic_conductance_1e15_S_m2": {"(001)": 1.23, "(100)": 0.905, "(010)": 0.968, "(110)": 0.925, "(101)": 1.05, "(011)": 1.19, "(111)": 1.04, "mean over all planes": 1.03}, "area_of_both_spins_per_A2": 42.1, "mean_speed_1e5_m_s": 8.52, "states_per_eV_and_atom": 0.357}, "HSE06": {"rho_lambda_1e-16_ohm_m2": {"along a": 9.57, "along b": 7.96, "along c": 5.64, "mean": 7.36}, "ballistic_conductance_1e15_S_m2": {"(001)": 1.23, "(100)": 0.879, "(010)": 0.946, "(110)": 0.9, "(101)": 1.03, "(011)": 1.19, "(111)": 1.03, "mean over all planes": 1.02}, "area_of_both_spins_per_A2": 41.5, "mean_speed_1e5_m_s": 9.12, "states_per_eV_and_atom": 0.327}}, "mean_rho_lambda": {"range_across_methods_as_percent_of_their_mean": 5.6, "over_copper's_in_the_same_functional": {"r²SCAN": 1.09, "PBEsol": 1.07, "RPBE": 1.03, "r²SCAN with spin–orbit coupling": 1.12, "LAK": 1.1, "TASK": 1.1, "HSE06": 1.12}}, "sheets_in_r²SCAN_at_0_K_with_at_least_1_percent_of_the_area": [{"copies": 1, "form": "open", "percent_of_the_area": 93.0, "mean_speed_1e5_m_s": 8.07}, {"copies": 2, "form": "closed, around electrons", "percent_of_the_area": 4.6, "mean_speed_1e5_m_s": 8.39}, {"copies": 2, "form": "closed, around electrons", "percent_of_the_area": 2.6, "mean_speed_1e5_m_s": 8.88}], "percent_of_the_projected_states_within_0.1_eV_of_the_Fermi_level_in_r²SCAN": {"W s": 1, "W p": 1, "W d": 85, "B s": 1, "B p": 13}, "notes_on_the_results": {"doubts": ["In HSE06 the program warned of a possible lower state, with a gap or unpaired spins, though true metals can get that warning too. A search of the primitive cell found none."]}, "run_times": ["r²SCAN relaxation of the crystal, with a search for lower electronic states, in the DFT code (4 atoms): 56 s on 32 vCPUs (AMD EPYC).", "PBEsol relaxation of the crystal, with a search for lower electronic states, in the DFT code (4 atoms): 50 s on 32 vCPUs (Intel Xeon).", "RPBE relaxation of the crystal, with a search for lower electronic states, in the DFT code (4 atoms): 65 s on 32 vCPUs (Intel Xeon).", "r²SCAN Fermi surface, in the DFT code (4 atoms): 29 s on 16 vCPUs (Intel Xeon Platinum 8488C).", "PBEsol Fermi surface, in the DFT code (4 atoms): 15 s on 16 vCPUs (Intel Xeon 6975P-C).", "RPBE Fermi surface, in the DFT code (4 atoms): 10 s on 16 vCPUs (Intel Xeon).", "r²SCAN with spin–orbit coupling Fermi surface, in the DFT code (4 atoms): 30 s on 16 vCPUs (AMD EPYC).", "LAK Fermi surface, in the DFT code (4 atoms): 24 s on 16 vCPUs (Intel Xeon 6975P-C).", "TASK Fermi surface, in the DFT code (4 atoms): 30 s on 16 vCPUs (Intel Xeon).", "HSE06 Fermi surface, in the DFT code (4 atoms): 23 s on 16 vCPUs (AMD EPYC).", "HSE06 Fermi surface after a search for lower electronic states, in the DFT code (4 atoms): 110 s on 16 vCPUs (Intel Xeon)."]}